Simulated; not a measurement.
{"title": "Ordered monolayers of R–Si(OH)₃ (R = 1H,1H,2H,2H-perfluorodecyl) on 4H-SiC(0001), with one OH on each top Si atom", "method": "Plane-wave PAW DFT in VASP 6.6.1, at 0 K with no vibrations. rev-vdW-DF2 relaxed the structures, and r²SCAN+rVV10, optB88-vdW and BEEF-vdW are single points on those. The three vdW-DFs use VASP's recommended PAW datasets at 500 eV, and r²SCAN+rVV10 harder ones at 600 eV. The single points have real-space projectors, a dipole correction and on a metal a finer mesh of k-points than the relaxations. Smearing is Gaussian, of 0.15 eV on a metal and otherwise 0.03, and energies are extrapolated to none. At each density, rigid molecules with extended chains were packed from random starts, the learned potential PET-MAD-S with D3 relaxed and varied the best of those, and DFT relaxed the lowest few. The free molecule is the lowest of up to four conformers, with its chain extended.", "known_errors": "This kind of calculation missed our marks against measured monolayers, each of which was compared at its measured density, or else at the one with the lowest energy per molecule. For 33 layers the change of work function was off by 0.5 to 0.6 eV (69 to 87%, by the functional), mostly too negative, which is about as poor as guessing one value. Only 8 of those were measured from a clean face, and there rev-vdW-DF2 was off by 0.4 eV (56%). The tilts of 22 were off by 23° (109%), mostly too large. The thicknesses of 13 were off by 18%, and the densities of 18 by 19%, both mostly too small. The energies are unchecked. A second, harder search of 55 random layers found a packing over 0.1 eV lower for 3 of them, by up to 0.3 eV (16%). It moved their changes of work function, which depend strongly on the packing, by about 0.14 eV (12%) on average, and by up to 1.6 eV. Finer k-points moved 16 layers' energies by at most 0.02 eV (0.3% on average). The layer is a perfect crystal with at most three molecules in its cell, on a flat face. So small a cell can space the heads unevenly, which overstates a layer's crowding. A real layer has disordered chains, domains and pinholes, and may rebuild the face, as thiolates do on Cu, Ag and Au by binding adatoms. The search started from the stated form of the head, with acidic protons free to move, so another form may be lower. No barrier to forming the layer, or to its falling apart, was calculated. The energies leave out the entropy that a gas loses on binding, and any solvent, so they don't by themselves say which density forms. Its silanols aren't condensed with each other, as a real silane layer's partly are.", "face": {"name": "4H-SiC(0001), with one OH on each top Si atom", "made": "The slab was cut from the bulk crystal, with 4 bilayers and an H-capped back. The lowest bilayer and its H are held. The best arrangements from annealing with the learned potential PET-MAD-S were at most 0.01 eV lower in DFT. It keeps the lattice constants of r²SCAN+rVV10, and was relaxed again in each layer's own cell.", "reference": "In some cells the clean face takes another form, which in rev-vdW-DF2 lowers its energy by 0.17 eV per nm², and changes its work function by +0.25 eV. The energies and changes of work function all count from that form, whose gain per area and vacuum level are from runs in one such cell.", "caveat": "The full, ordered layer is an idealised ending. It ends on a hexagonally stacked bilayer, which is one of this polytype's two sorts of terrace."}, "molecule": {"formula": "C₁₀H₇F₁₇O₃Si", "smiles": "O[Si](O)(O)CCC(F)(F)C(F)(F)C(F)(F)C(F)(F)C(F)(F)C(F)(F)C(F)(F)C(F)(F)F", "R": "1H,1H,2H,2H-perfluorodecyl"}, "equation": "O–H* + R–Si(OH)₃ → O–Si(OH)₂R* + H₂O", "notation": "* marks what is on the face, and a negative energy is downhill from the clean face and the gas. A tilt is from the face's normal, and the thickness runs from the clean face's highest atom to each molecule's highest, both other than H, and is averaged over the cell's molecules. The change of work function is that of the vacuum level over the face, against that under the slab. It leaves out band bending.", "layers": [{"molecules_per_nm²": 3.49, "area_per_molecule_Å²": 28.7, "molecules_in_the_cell": 2, "k_points": "2×3", "energy_of_the_equation_per_molecule_eV": {"rev-vdW-DF2": -1.06, "r²SCAN+rVV10": -1.28, "optB88-vdW": -1.62, "BEEF-vdW": -0.88}, "energy_per_area_in_rev-vdW-DF2_eV_per_nm²": -3.7, "change_of_work_function_eV": {"rev-vdW-DF2": 0.65, "r²SCAN+rVV10": 0.68, "optB88-vdW": 0.65, "BEEF-vdW": 0.68}, "tilt_of_each_tail_degrees": [19, 19], "thickness_Å": 14.8, "gauche_bonds_within_the_cell's_tails": 0, "each_molecule's_bonds_to_the_face_Å": ["Si–O 1.62", "Si–O 1.64"], "packings_relaxed_with_the_potential": 80, "DFT's_other_packings_above_it_eV_per_molecule": [0.04, 0.05]}, {"molecules_per_nm²": 3.05, "area_per_molecule_Å²": 32.8, "molecules_in_the_cell": 1, "k_points": "3×3", "energy_of_the_equation_per_molecule_eV": {"rev-vdW-DF2": -1.17, "r²SCAN+rVV10": -1.33, "optB88-vdW": -1.69, "BEEF-vdW": -1.06}, "energy_per_area_in_rev-vdW-DF2_eV_per_nm²": -3.6, "change_of_work_function_eV": {"rev-vdW-DF2": 1.08, "r²SCAN+rVV10": 1.11, "optB88-vdW": 1.08, "BEEF-vdW": 1.11}, "tilt_of_each_tail_degrees": [30], "thickness_Å": 13.7, "gauche_bonds_within_the_cell's_tails": 0, "each_molecule's_bonds_to_the_face_Å": ["Si–O 1.64"], "packings_relaxed_with_the_potential": 80, "DFT's_other_packings_above_it_eV_per_molecule": [0.06, 0.07]}, {"molecules_per_nm²": 2.44, "area_per_molecule_Å²": 40.9, "molecules_in_the_cell": 1, "k_points": "2×3", "energy_of_the_equation_per_molecule_eV": {"rev-vdW-DF2": -1.28, "r²SCAN+rVV10": -1.45, "optB88-vdW": -1.86, "BEEF-vdW": -1.1}, "energy_per_area_in_rev-vdW-DF2_eV_per_nm²": -3.1, "change_of_work_function_eV": {"rev-vdW-DF2": 0.04, "r²SCAN+rVV10": 0.07, "optB88-vdW": 0.03, "BEEF-vdW": 0.04}, "tilt_of_each_tail_degrees": [52], "thickness_Å": 10.6, "gauche_bonds_within_the_cell's_tails": 0, "each_molecule's_bonds_to_the_face_Å": ["Si–O 1.63"], "packings_relaxed_with_the_potential": 80, "DFT's_other_packings_above_it_eV_per_molecule": [0.05, 0.05]}], "between_the_densities": {"molecules_per_nm²_with_the_lowest_energy_per_molecule": {"rev-vdW-DF2": 2.44, "r²SCAN+rVV10": 2.44, "optB88-vdW": 2.44, "BEEF-vdW": 2.44}, "one_density_is_within_0.05_eV_of_the_lowest_in_every_method": true, "energy_of_each_added_molecule_eV": {"from 2.44 to 3.05 per nm²": {"rev-vdW-DF2": -0.7, "r²SCAN+rVV10": -0.8, "optB88-vdW": -1.0, "BEEF-vdW": -0.9}, "from 3.05 to 3.49 per nm²": {"rev-vdW-DF2": -0.2, "r²SCAN+rVV10": -0.9, "optB88-vdW": -1.1, "BEEF-vdW": 0.4}}, "note": "An added molecule's energy is a small difference between two layers, which magnifies their errors several times."}, "structure_of_one_layer": {"molecules_per_nm²": 3.05, "cell_Å": [[-5.326, 3.075, 0.0], [0.0, -6.15, 0.0], [0.0, 0.0, 48.0]], "atoms_Å": ["C -2.66 1.54 2.10 held", "H -2.66 1.54 1.00 held", "Si -1.78 -3.08 2.73 held", "C -1.78 -3.07 4.62", "Si -2.66 1.54 5.26", "C -2.66 1.54 7.14", "Si -0.88 -4.60 7.78", "C -0.87 -4.60 9.67", "Si -2.63 -4.63 10.31", "O -2.36 -4.69 11.94", "H -3.05 1.38 12.67", "C 0.00 -0.00 2.10 held", "H 0.00 0.00 1.00 held", "Si -4.44 -1.54 2.73 held", "C -4.44 -1.54 4.63", "Si -0.00 -0.00 5.26", "C -5.33 3.07 7.15", "Si -3.55 -3.08 7.79", "C -3.54 -3.10 9.68", "Si -5.32 -3.06 10.27", "O -5.23 -2.99 11.94", "H -0.72 0.51 12.30", "C -2.66 -1.54 2.10 held", "H -2.66 -1.54 1.00 held", "Si -1.78 0.00 2.73 held", "C -1.78 -0.00 4.62", "Si -2.66 -1.54 5.26", "C -2.67 -1.54 7.16", "Si -0.89 -1.54 7.80", "C -0.90 -1.53 9.72", "Si -2.69 -1.54 10.30", "O -2.82 -1.60 11.96", "H -3.65 -2.08 12.21", "C 0.00 -3.08 2.10 held", "H 0.00 -3.07 1.00 held", "Si -4.44 1.54 2.73 held", "C -4.44 1.54 4.62", "Si -0.00 -3.07 5.26", "C -5.33 0.01 7.15", "Si -3.55 0.00 7.79", "C -3.55 0.01 9.69", "Si -5.32 0.01 10.34", "O -5.25 0.04 11.98", "Si -0.01 -2.79 13.60", "O 1.38 -1.95 14.00", "O -1.31 -1.93 14.08", "C 0.02 -4.40 14.54", "C -0.03 -4.20 16.06", "C -0.41 -5.49 16.74", "F -1.68 -5.88 16.36", "F 0.46 -6.52 16.36", "C -0.38 -5.45 18.30", "F 0.93 -5.49 18.70", "F -0.92 -4.26 18.71", "C -1.17 -6.60 19.00", "F -2.50 -6.30 18.95", "F -0.95 -7.76 18.32", "C -0.77 -6.83 20.50", "F -0.63 -5.61 21.11", "F 0.43 -7.48 20.53", "C -1.82 -7.67 21.31", "F -2.22 -8.72 20.53", "F -2.90 -6.88 21.58", "C -1.27 -8.24 22.66", "F -0.40 -9.26 22.39", "F -0.60 -7.25 23.31", "C -2.39 -8.78 23.61", "F -3.28 -9.53 22.88", "F -3.05 -7.73 24.17", "C -1.87 -9.69 24.77", "F -2.88 -9.92 25.63", "F -1.42 -10.87 24.31", "F -0.87 -9.07 25.44", "H 1.27 -1.21 14.63", "H -1.90 -1.67 13.32", "H -0.86 -4.99 14.23", "H 0.92 -4.99 14.27", "H -0.78 -3.45 16.34", "H 0.95 -3.86 16.46"]}, "run_times": ["rev-vdW-DF2 relaxation of a molecule in VASP, with the learned potential PET-MAD-S choosing the steps, 2 runs (38 atoms): 879 to 1,079 s each on 32 vCPUs (AMD EPYC).", "single points of a molecule in VASP, in rev-vdW-DF2, optB88-vdW, BEEF-vdW (38 atoms): 2,614 s on 32 vCPUs (AMD EPYC).", "single points of a molecule in VASP, in r²SCAN+rVV10 (38 atoms): 759 s on 32 vCPUs (AMD EPYC).", "rev-vdW-DF2 relaxation of a molecule in VASP, with the learned potential PET-MAD-S choosing the steps (3 atoms): 206 s on 8 vCPUs (AMD EPYC).", "single points of a molecule in VASP, in rev-vdW-DF2, optB88-vdW, BEEF-vdW (3 atoms): 410 s on 8 vCPUs (AMD EPYC).", "single points of a molecule in VASP, in r²SCAN+rVV10 (3 atoms): 295 s on 8 vCPUs (AMD EPYC).", "search over packings with the learned potential PET-MAD-S and D3 (147 atoms): 772 s on 32 vCPUs (Intel Xeon).", "rev-vdW-DF2 relaxation in VASP, with the learned potential PET-MAD-S choosing the steps, 13 runs (55 to 147 atoms): 254 to 1,984 s each on 32 vCPUs (AMD EPYC, Intel Xeon).", "single points in VASP, in rev-vdW-DF2, optB88-vdW, BEEF-vdW, 5 runs (55 to 147 atoms): 317 to 574 s each on 32 vCPUs (AMD EPYC, Intel Xeon).", "single points in VASP, in r²SCAN+rVV10, 6 runs (44 to 147 atoms): 300 to 847 s each on 32 vCPUs (AMD EPYC).", "single points in VASP, in rev-vdW-DF2, with spin, 3 runs (79 to 147 atoms): 342 to 1,289 s each on 32 vCPUs (AMD EPYC, Intel Xeon).", "search over packings with the learned potential PET-MAD-S and D3, 2 runs (79 to 90 atoms): 561 to 715 s each on 16 vCPUs (AMD EPYC, Intel Xeon).", "rev-vdW-DF2 relaxation in VASP, with the learned potential PET-MAD-S choosing the steps, 3 runs (44 atoms): 324 to 451 s each on 16 vCPUs (AMD EPYC).", "single points in VASP, in rev-vdW-DF2, optB88-vdW, BEEF-vdW (44 atoms): 470 s on 16 vCPUs (AMD EPYC)."]}